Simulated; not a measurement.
{"material": "Pm-3m ZrRh₃(100) on Pnma Sb₂Se₃(100)", "family": "metals on semiconductors and insulators", "design": {"substrate": "Sb2Se3", "film": "ZrRh3", "fit": 1}, "method": "One abrupt interface between two stoichiometric slabs in vacuum, at 0 K, with the film strained to the substrate. Indices are on the axes of each space group's standard setting. Each crystal was relaxed beforehand in r²SCAN+rVV10 in VASP. The learned potential PET-MAD ranked its faces and endings, and with D3 chose the arrangement, and but for magnetic metals and some other magnets set the film's thinning and inner displacements and each slab's far face, which DFT holds as they are. r²SCAN+rVV10 in our DFT code (PAW, 480 eV, dipole correction) relaxed up to 6 Å on each side of the interface, and the same atoms of each slab alone, for up to three pairs of endings. The values are those of the pair with the highest work of separation less the cost of its two cuts, which is the potential's less what the bare slabs gain in DFT. Band edges are those of the unstrained bulk crystals in HSE06, plus any spin–orbit shift from r²SCAN in VASP, lined up by the atoms' potentials in each slab's middle, and followed to the interface along any field there.", "check_against_measurements": {"summary": "The barriers were compared with published measurements on 249 pairs, whatever face was measured and with a pair's two barriers related by its measured gap, and were 0.45 eV off for electrons and 0.53 for holes (root mean square), with the largest misses on wide gaps. Their differences between two substrates under one metal beat predicting none, though for electrons only narrowly without the gaps of over 5 eV, but those between two metals on one substrate didn't: they were 0.44 eV off against 0.38, though 70% of those measured at 0.2 eV or more had the right sign. The works were compared with those of 62 pairs, mostly from liquid drops on ceramics or glass and then raised by 28% (the median by which the solid metals' calculated surface energies exceed their liquids' measured surface tensions), and were 0.76 J/m² too high on average, most of all on nitrides, SiC and diamond, and their differences were worse than predicting none (1.04 against 0.54 J/m²). The dipole is unchecked. Where two metals' barriers were calculated to differ by 0.65 eV or more, the measured difference was typically a third of that, so a ranking of metals is the calculation's, and may not hold in real contacts. The 25 electron barriers that were calculated at 0.6 eV or less, with 1.5 eV or more for holes, were 0.5 eV too low on average. About a fifth of the library was added after this comparison: most of its magnets, ordered alloys and semimetals, every crystal of over 24 atoms, and those with Pr, Nd or a noble gas. Eleven electron barriers with those metals, seven of them Cr's, were then 0.77 eV off, or 0.43 without Cr on BN, which was 2.2 eV too low. Three more were stopped unfinished.", "properties": {"electron barrier": {"bar": "missed, with an error in a change of substrate of 0.63 eV, against a bar of 0.40 and 1.31 for predicting no change", "least_change_taken_as_resolved": "0.65 eV"}, "hole barrier": {"bar": "missed, with an error in a change of substrate of 0.80 eV, against a bar of 0.40 and 1.71 for predicting no change", "least_change_taken_as_resolved": "0.8 eV"}}, "failed": {"a barrier's change between two metals on one substrate": "an error of 0.44 eV, against a bar of 0.40 and 0.38 for predicting no change", "work of separation": "an error in a change of 1.04 J/m², against a bar of 0.45 and 0.54 for predicting no change"}}, "known_limit": "Against measurements of liquid metals on crystals with a gap, this method's works of separation did worse than predicting no change. They are those of ideal, clean faces, and can be many times the measured ones, above all on diamond, SiC and nitrides.", "warnings": ["Nothing tests how far the two crystals would react in time, or whether this interface could be grown. Other faces, endings or oxygen contents can give very different values."], "caution": "Some of these results are doubtful; see the notes after them.", "substrate": {"formula": "Sb2Se3", "space_group": "Pnma", "lattice_lengths_A": [11.993, 3.991, 11.636], "face": "(100)", "cells_in_the_ending": 1, "outer_planes_before_relaxing": "Se, SbSe at 0.9 Å, SbSe at 2.0 Å, SbSe at 3.0 Å", "on_the_relaxed_bare_face": "each element's outermost atom lies at a depth of 0.0 Å for Se and 0.9 Å for Sb", "hse06_gap_eV": 1.34, "r2scan_rvv10_gap_without_spin_orbit_coupling_eV": 1.12, "spin_orbit_coupling_included": true, "bare_ionisation_energy_eV": 5.47, "bare_electron_affinity_eV": 4.13}, "film": {"formula": "ZrRh3", "space_group": "Pm-3m", "lattice_lengths_A": [3.922, 3.922, 3.922], "face": "(100)", "cells_in_the_ending": 1, "outer_planes_before_relaxing": "Rh₂, ZrRh at 2.0 Å", "on_the_relaxed_bare_face": "each element's outermost atom lies at a depth of 0.0 Å for Rh and 1.9 Å for Zr", "note": "The lattice lengths are the unstrained crystal's, and the bare levels the strained film's.", "bare_work_function_eV": 4.78}, "fit": "3 cells of ZrRh₃(100) on 1 of Sb₂Se₃(100), with [010] along [010], in 46.4 Å² and 76 atoms; the film is strained by +1.8% and −1.1% in the plane and −0.2% along its normal", "values": {"electron_barrier_eV": 1.1, "hole_barrier_eV": 0.24, "work_of_separation_J_per_m2": 2.84, "shortest_distance_across_A": 2.37, "interface_dipole_eV": -0.46}, "standard_errors": {}, "definitions": {"electron_barrier_eV": "The substrate's conduction edge less the Fermi level.", "hole_barrier_eV": "The Fermi level less the substrate's valence edge.", "work_of_separation_J_per_m2": "The energy to part the interface into two relaxed slabs, with the film still strained.", "shortest_distance_across_A": "The shortest distance between an atom of the substrate and one of the film.", "interface_dipole_eV": "How far joining raises the film's levels against the substrate's, from where a common vacuum level puts them."}, "search": ["the learned potential PET-MAD, with D3's dispersion, relaxed 32 placings of 2 pairs of endings, and has a work of separation of 2.86 J/m² for this one", "Sb₂Se₃ ends, before relaxing and in one cell of its face, in Se, SbSe at 0.9 Å, SbSe at 2.0 Å, SbSe at 3.0 Å", "ZrRh₃ ends, before relaxing and in one cell of its face, in Rh₂, ZrRh at 2.0 Å"], "other_endings": ["in the same DFT with ZrRh₃ ending in ZrRh, Rh₂ at 2.0 Å, which ranks 0.88 J/m² behind: electron barrier 0.60 eV, hole barrier 0.74 eV, dipole −0.19 eV and work of separation 1.97 J/m², with a bare work function of 4.55 eV for ZrRh₃ and Rh–Se nearest across (its joined cell's furthest atom, of Se, moved 1.40 Å; less sure, for a rearranged joined cell and the start of a reaction or of mixing)"], "bonding": "shortest distance across 2.37 Å (Rh–Se, the film's atom first); contacts within 1.17 times their covalent radii and 0.7 Å of both atoms' shortest: Rh–Se 17.2 per nm² at 2.37–2.50 Å, Rh–Sb 17.2 per nm² at 2.54–3.06 Å", "structure": {"cell_A": [[3.991, 0.0, 0.0], [0.0, 11.636, 0.0], [0.0, 0.0, 48.0]], "symbols": "Se Sb Se Se Sb Sb Se Se Sb Se Se Sb Se Se Sb Sb Se Se Sb Se Se Sb Se Se Sb Sb Se Se Sb Se Se Sb Se Se Sb Sb Se Se Sb Se Zr Rh Rh Rh Zr Rh Rh Rh Zr Rh Rh Rh Zr Rh Rh Rh Zr Rh Rh Rh Zr Rh Rh Rh Zr Rh Rh Rh Zr Rh Rh Rh Zr Rh Rh Rh", "substrate_atoms": 40, "positions_from_the_learned_potential_A": [[0.99, 2.22, 6.73], [2.99, 0.53, 7.61], [2.99, 5.28, 7.55], [1.0, 10.08, 8.73], [0.99, 4.04, 8.8], [2.99, 7.88, 9.71], [2.99, 1.49, 9.98], [0.99, 6.42, 10.82], [0.99, 11.21, 11.06], [2.99, 9.39, 11.88], [1.0, 3.57, 12.84], [2.99, 5.38, 13.62], [2.99, 0.63, 13.83], [1.0, 7.3, 14.72], [1.0, 2.0, 15.0], [2.99, 9.64, 15.72], [2.99, 4.33, 16.0], [1.0, 11.0, 16.89], [1.0, 6.26, 17.1], [2.99, 8.07, 17.88], [1.0, 2.25, 18.84], [2.99, 0.44, 19.61], [2.99, 5.18, 19.83], [1.0, 10.15, 20.72], [1.0, 3.82, 21.0], [2.99, 7.81, 21.72], [2.99, 1.49, 22.0], [1.0, 6.45, 22.89], [1.0, 11.2, 23.1], [2.99, 9.39, 23.88], [0.96, 3.84, 24.8], [2.96, 5.66, 25.9], [2.97, 0.55, 25.71], [0.96, 7.18, 27.29], [0.97, 2.05, 26.67], [2.93, 11.61, 29.67], [2.96, 4.08, 27.98], [0.94, 2.38, 30.1], [0.94, 5.72, 29.56], [2.93, 8.23, 30.02], [0.94, 6.12, 41.19], [2.93, 4.18, 41.27], [0.94, 4.18, 39.35], [2.93, 6.12, 39.36], [0.94, 6.12, 37.38], [2.94, 4.18, 37.39], [0.94, 4.19, 35.43], [2.93, 6.11, 35.45], [0.94, 6.18, 33.5], [2.94, 4.2, 33.48], [0.94, 4.18, 31.62], [2.94, 6.11, 31.36], [0.94, 2.24, 41.19], [2.93, 0.3, 41.27], [0.94, 0.3, 39.35], [2.93, 2.24, 39.36], [0.94, 2.24, 37.38], [2.94, 0.3, 37.39], [0.94, 0.3, 35.46], [2.93, 2.25, 35.45], [0.94, 2.21, 33.54], [2.94, 0.32, 33.49], [0.94, 0.28, 31.4], [2.94, 2.21, 31.41], [0.94, 10.0, 41.19], [2.93, 8.06, 41.27], [0.94, 8.06, 39.35], [2.93, 10.0, 39.36], [0.94, 10.0, 37.38], [2.94, 8.06, 37.39], [0.94, 8.05, 35.46], [2.94, 10.0, 35.44], [0.94, 9.99, 33.51], [2.94, 8.03, 33.49], [0.94, 8.05, 31.46], [2.94, 9.99, 31.63]], "relaxed_positions_A": [[0.99, 2.22, 6.73], [2.99, 0.53, 7.61], [2.99, 5.28, 7.55], [1.0, 10.08, 8.73], [0.99, 4.04, 8.8], [2.99, 7.88, 9.71], [2.99, 1.49, 9.98], [0.99, 6.42, 10.82], [0.99, 11.21, 11.06], [2.99, 9.39, 11.88], [1.0, 3.57, 12.84], [2.99, 5.38, 13.62], [2.99, 0.63, 13.83], [1.0, 7.3, 14.72], [1.0, 2.0, 15.0], [2.99, 9.64, 15.72], [2.99, 4.33, 16.0], [1.0, 11.0, 16.89], [1.0, 6.26, 17.1], [2.99, 8.07, 17.88], [1.0, 2.25, 18.84], [2.99, 0.44, 19.61], [2.99, 5.18, 19.83], [1.0, 10.15, 20.72], [1.0, 3.82, 21.0], [2.99, 7.81, 21.72], [2.99, 1.49, 22.0], [1.0, 6.45, 22.89], [1.0, 11.2, 23.1], [2.99, 9.39, 23.88], [0.96, 3.82, 24.85], [2.94, 5.67, 25.89], [2.96, 0.54, 25.74], [0.95, 7.2, 27.29], [0.96, 2.02, 26.71], [2.94, 11.62, 29.69], [2.95, 4.14, 28.0], [0.94, 2.4, 30.11], [0.95, 5.74, 29.54], [2.94, 8.27, 30.02], [0.95, 6.14, 41.19], [2.94, 4.2, 41.26], [0.94, 4.2, 39.35], [2.94, 6.14, 39.35], [0.94, 6.14, 37.37], [2.94, 4.2, 37.39], [0.94, 4.2, 35.42], [2.94, 6.13, 35.44], [0.94, 6.19, 33.52], [2.94, 4.22, 33.45], [0.94, 4.21, 31.63], [2.94, 6.18, 31.39], [0.95, 2.26, 41.19], [2.94, 0.32, 41.26], [0.94, 0.32, 39.35], [2.94, 2.26, 39.35], [0.94, 2.26, 37.37], [2.94, 0.32, 37.39], [0.94, 0.33, 35.44], [2.94, 2.27, 35.44], [0.94, 2.24, 33.53], [2.94, 0.34, 33.48], [0.94, 0.29, 31.45], [2.94, 2.22, 31.41], [0.95, 10.02, 41.19], [2.94, 8.08, 41.26], [0.94, 8.08, 39.35], [2.94, 10.02, 39.35], [0.94, 10.02, 37.37], [2.94, 8.08, 37.39], [0.94, 8.07, 35.45], [2.94, 10.01, 35.44], [0.94, 10.0, 33.51], [2.94, 8.04, 33.5], [0.94, 8.09, 31.5], [2.94, 10.0, 31.65]], "largest_force_eV_per_A": 0.029}, "notes_on_the_results": {"warnings": ["The joined cell has rearranged, moving an atom of Se in Sb₂Se₃ by 3.3 Å, and another search could end elsewhere."]}, "run_times": ["structure search with the learned potential PET-MAD and D3 (76 atoms): 186 s on 16 vCPUs (AMD EPYC).", "r²SCAN+rVV10 potentials and edges of a bulk crystal in our DFT code (20 atoms): 27 s on 16 vCPUs (AMD EPYC).", "HSE06 band edges of a bulk crystal in our DFT code (20 atoms): 43 s on 16 vCPUs (AMD EPYC).", "r²SCAN+rVV10 relaxation of a slab in our DFT code, 5 runs (36 to 76 atoms): 51 to 412 s each on 16 vCPUs (AMD EPYC, Intel Xeon).", "r²SCAN+rVV10 single point of a slab in our DFT code, 5 runs (36 to 76 atoms): 31 to 391 s each on 16 vCPUs (Intel Xeon)."]}